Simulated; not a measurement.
{"material": "Pm-3m ScRh₃(110) on Fdd2 Sr₃P₄(010)", "family": "metals on semiconductors and insulators", "design": {"substrate": "Sr3P4", "film": "ScRh3", "fit": 1}, "method": "One abrupt interface between two stoichiometric slabs in vacuum, at 0 K, with the film strained to the substrate. Indices are on the axes of each space group's standard setting. Each crystal was relaxed beforehand in r²SCAN+rVV10 in VASP. The learned potential PET-MAD ranked its faces and endings, and with D3 chose the arrangement, and but for magnetic metals and some other magnets set the film's thinning and inner displacements and each slab's far face, which DFT holds as they are. r²SCAN+rVV10 in our DFT code (PAW, 480 eV, dipole correction) relaxed up to 6 Å on each side of the interface, and the same atoms of each slab alone, for up to three pairs of endings. The values are those of the pair with the highest work of separation less the cost of its two cuts, which is the potential's less what the bare slabs gain in DFT. Band edges are those of the unstrained bulk crystals in HSE06, plus any spin–orbit shift from r²SCAN in VASP, lined up by the atoms' potentials in each slab's middle, and followed to the interface along any field there.", "check_against_measurements": {"summary": "The barriers were compared with published measurements on 249 pairs, whatever face was measured and with a pair's two barriers related by its measured gap, and were 0.45 eV off for electrons and 0.53 for holes (root mean square), with the largest misses on wide gaps. Their differences between two substrates under one metal beat predicting none, though for electrons only narrowly without the gaps of over 5 eV, but those between two metals on one substrate didn't: they were 0.44 eV off against 0.38, though 70% of those measured at 0.2 eV or more had the right sign. The works were compared with those of 62 pairs, mostly from liquid drops on ceramics or glass and then raised by 28% (the median by which the solid metals' calculated surface energies exceed their liquids' measured surface tensions), and were 0.76 J/m² too high on average, most of all on nitrides, SiC and diamond, and their differences were worse than predicting none (1.04 against 0.54 J/m²). The dipole is unchecked. Where two metals' barriers were calculated to differ by 0.65 eV or more, the measured difference was typically a third of that, so a ranking of metals is the calculation's, and may not hold in real contacts. The 25 electron barriers that were calculated at 0.6 eV or less, with 1.5 eV or more for holes, were 0.5 eV too low on average. About a fifth of the library was added after this comparison: most of its magnets, ordered alloys and semimetals, every crystal of over 24 atoms, and those with Pr, Nd or a noble gas. Eleven electron barriers with those metals, seven of them Cr's, were then 0.77 eV off, or 0.43 without Cr on BN, which was 2.2 eV too low. Three more were stopped unfinished.", "properties": {"electron barrier": {"bar": "missed, with an error in a change of substrate of 0.63 eV, against a bar of 0.40 and 1.31 for predicting no change", "least_change_taken_as_resolved": "0.65 eV"}, "hole barrier": {"bar": "missed, with an error in a change of substrate of 0.80 eV, against a bar of 0.40 and 1.71 for predicting no change", "least_change_taken_as_resolved": "0.8 eV"}}, "failed": {"a barrier's change between two metals on one substrate": "an error of 0.44 eV, against a bar of 0.40 and 0.38 for predicting no change", "work of separation": "an error in a change of 1.04 J/m², against a bar of 0.45 and 0.54 for predicting no change"}}, "known_limit": "Against measurements of liquid metals on crystals with a gap, this method's works of separation did worse than predicting no change. They are those of ideal, clean faces, and can be many times the measured ones, above all on diamond, SiC and nitrides. Our DFT code often warns that a k-mesh, which is shifted off Γ, lacks the crystal's symmetry. For 107 bulk crystals with that warning, the HSE06 gaps were within 0.1 eV of VASP's. Its effect on the slabs is untested.", "warnings": ["Nothing tests how far the two crystals would react in time, or whether this interface could be grown. Other faces, endings or oxygen contents can give very different values."], "caution": "Some of these results are doubtful; see the notes after them.", "substrate": {"formula": "Sr3P4", "space_group": "Fdd2", "lattice_lengths_A": [14.271, 17.356, 5.837], "face": "(010)", "cells_in_the_ending": 1, "outer_planes_before_relaxing": "SrP, SrP₂ at 1.4 Å, SrP at 2.8 Å", "on_the_relaxed_bare_face": "each element's outermost atom lies at a depth of 0.0 Å for Sr and 0.0 Å for P", "hse06_gap_eV": 1.5, "r2scan_rvv10_gap_without_spin_orbit_coupling_eV": 1.08, "spin_orbit_coupling_included": true, "bare_ionisation_energy_eV": 3.76, "bare_electron_affinity_eV": 2.26}, "film": {"formula": "ScRh3", "space_group": "Pm-3m", "lattice_lengths_A": [3.891, 3.891, 3.891], "face": "(110)", "cells_in_the_ending": 1, "outer_planes_before_relaxing": "Rh₂, ScRh at 1.4 Å, Rh₂ at 2.8 Å", "on_the_relaxed_bare_face": "each element's outermost atom lies at a depth of 0.0 Å for Rh and 1.3 Å for Sc", "note": "The lattice lengths are the unstrained crystal's, and the bare levels the strained film's.", "bare_work_function_eV": 4.45}, "fit": "4 cells of ScRh₃(110) on 2 of Sr₃P₄(010), with [001] along [101], in 83.3 Å² and 164 atoms; the film is strained by +1.3% and −3.9% in the plane and +1.3% along its normal", "values": {"electron_barrier_eV": 0.54, "hole_barrier_eV": 0.96, "work_of_separation_J_per_m2": 3.04, "shortest_distance_across_A": 2.19, "interface_dipole_eV": 1.65}, "standard_errors": {}, "definitions": {"electron_barrier_eV": "The substrate's conduction edge less the Fermi level.", "hole_barrier_eV": "The Fermi level less the substrate's valence edge.", "work_of_separation_J_per_m2": "The energy to part the interface into two relaxed slabs, with the film still strained.", "shortest_distance_across_A": "The shortest distance between an atom of the substrate and one of the film.", "interface_dipole_eV": "How far joining raises the film's levels against the substrate's, from where a common vacuum level puts them."}, "search": ["the learned potential PET-MAD, with D3's dispersion, relaxed 32 placings of 2 pairs of endings, and has a work of separation of 3.15 J/m² for this one", "Sr₃P₄ ends, before relaxing and in one cell of its face, in SrP, SrP₂ at 1.4 Å, SrP at 2.8 Å", "ScRh₃ ends, before relaxing and in one cell of its face, in Rh₂, ScRh at 1.4 Å, Rh₂ at 2.8 Å"], "other_endings": ["in the same DFT with ScRh₃ ending in ScRh, Rh₂ at 1.4 Å, ScRh at 2.8 Å, which ranks 1.01 J/m² behind: electron barrier 0.42 eV, hole barrier 1.08 eV, dipole +1.15 eV and work of separation 2.03 J/m², with a bare work function of 3.84 eV for ScRh₃ and Rh–P nearest across (its joined cell's furthest atom, of P, moved 1.67 Å; less sure, for a rearranged joined cell and the start of a reaction or of mixing)"], "bonding": "shortest distance across 2.19 Å (Rh–P, the film's atom first); contacts within 1.17 times their covalent radii and 0.7 Å of both atoms' shortest: Rh–P 21.6 per nm² at 2.19–2.70 Å, Sc–P 1.2 per nm² at 2.80 Å, Rh–Sr 4.8 per nm² at 2.86–3.53 Å, Sc–Sr 1.2 per nm² at 3.26 Å", "structure": {"cell_A": [[2.919, 7.136, 0.0], [-8.756, 7.136, 0.0], [0.0, 0.0, 51.2]], "symbols": "Sr P P Sr P P Sr Sr P P Sr P P Sr Sr P P Sr P P Sr Sr P P Sr P P Sr Sr P P Sr P P Sr Sr P P Sr P P Sr Sr P P Sr P P Sr Sr P P Sr P P Sr Sr P P Sr P P Sr Sr P P Sr P P Sr Sr P P Sr P P Sr Sr P P Sr P P Sr Sc Rh Rh Rh Sc Rh Rh Rh Sc Rh Rh Rh Sc Rh Rh Rh Sc Rh Rh Rh Sc Rh Rh Rh Sc Rh Rh Rh Sc Rh Rh Rh Sc Rh Rh Rh Sc Rh Rh Rh Sc Rh Rh Rh Sc Rh Rh Rh Sc Rh Rh Rh Sc Rh Rh Rh Sc Rh Rh Rh Sc Rh Rh Rh Sc Rh Rh Rh Sc Rh Rh Rh Sc Rh Rh Rh Sc Rh Rh Rh", "substrate_atoms": 84, "positions_from_the_learned_potential_A": [[-0.11, 0.2, 6.58], [-5.95, 8.42, 6.56], [-7.28, 9.61, 7.87], [-4.4, 10.61, 8.06], [1.49, 4.75, 7.77], [-5.9, 12.97, 9.21], [-0.03, 7.07, 9.32], [-7.28, 10.68, 10.8], [-4.42, 9.38, 10.9], [-5.85, 8.29, 12.22], [-2.94, 7.14, 12.24], [-0.01, 5.98, 12.26], [1.4, 4.88, 13.57], [-1.45, 3.6, 13.66], [-5.83, 7.17, 15.16], [-0.06, 1.31, 15.24], [-4.39, 9.55, 16.56], [1.44, 3.57, 16.58], [-1.47, 4.72, 16.6], [-0.06, 5.83, 17.91], [-5.83, 14.24, 17.99], [-4.37, 10.67, 19.5], [-7.35, 9.39, 19.58], [-0.01, 1.15, 20.9], [-5.86, 7.14, 20.91], [-5.85, 13.12, 20.93], [-1.51, 4.88, 22.25], [1.47, 3.6, 22.33], [0.01, 0.03, 23.84], [-5.89, 8.44, 23.92], [-7.31, 9.55, 25.23], [-4.4, 10.7, 25.25], [1.45, 4.72, 25.27], [-5.86, 12.89, 26.64], [-0.07, 7.08, 26.62], [-7.32, 10.61, 28.22], [-4.35, 9.37, 28.27], [-5.18, 9.26, 30.37], [-3.13, 7.05, 29.94], [-0.45, 5.82, 29.36], [-6.32, 12.66, 31.69], [-1.35, 3.05, 30.64], [-3.03, 7.34, 6.58], [-0.11, 8.42, 6.56], [-1.44, 9.61, 7.87], [-1.49, 3.48, 8.06], [-4.35, 4.75, 7.77], [-2.98, 5.84, 9.21], [-5.87, 7.07, 9.32], [-1.44, 10.68, 10.8], [-1.51, 2.25, 10.9], [-0.01, 8.29, 12.22], [2.9, 7.14, 12.24], [-5.85, 5.98, 12.26], [-4.43, 4.88, 13.57], [-4.37, 10.74, 13.66], [0.01, 7.17, 15.16], [-2.97, 8.44, 15.24], [-1.47, 2.42, 16.56], [-1.48, 10.7, 16.58], [-4.39, 11.85, 16.6], [-5.89, 5.83, 17.91], [-2.91, 7.1, 17.99], [-1.45, 3.54, 19.5], [-1.51, 9.39, 19.58], [-2.93, 8.29, 20.9], [-0.02, 7.14, 20.91], [-2.93, 5.98, 20.93], [-4.43, 12.01, 22.25], [-4.37, 3.6, 22.33], [-2.91, 7.17, 23.84], [-0.06, 8.44, 23.92], [-1.47, 9.55, 25.23], [-1.48, 3.57, 25.25], [-4.39, 4.72, 25.27], [-3.08, 5.82, 26.67], [-5.85, 7.16, 26.7], [-1.17, 10.44, 28.18], [-1.36, 2.3, 27.83], [-0.23, 7.42, 30.85], [2.38, 7.14, 29.23], [-6.21, 7.37, 30.37], [-4.39, 3.98, 31.39], [-4.05, 11.83, 29.87], [-2.19, 3.04, 44.64], [0.36, 2.15, 44.61], [1.28, 7.93, 43.34], [-1.29, 8.85, 43.34], [-4.75, 3.93, 41.91], [-2.2, 3.04, 41.98], [-1.28, 8.83, 40.55], [1.27, 7.95, 40.55], [-2.2, 3.04, 39.17], [-4.75, 3.93, 39.17], [1.27, 7.95, 37.77], [-1.28, 8.84, 37.77], [-4.76, 3.95, 36.43], [-2.21, 3.03, 36.4], [-1.31, 8.84, 35.01], [1.27, 7.91, 35.06], [-2.21, 2.99, 33.74], [-4.77, 3.91, 33.65], [1.4, 7.8, 32.34], [-1.31, 8.89, 32.07], [-0.73, 6.61, 44.64], [1.82, 5.71, 44.61], [-0.18, 4.37, 43.34], [-2.75, 5.28, 43.34], [-3.29, 7.5, 41.91], [-0.74, 6.61, 41.98], [-2.74, 5.27, 40.55], [-0.19, 4.38, 40.55], [-0.74, 6.61, 39.17], [-3.29, 7.5, 39.17], [-0.19, 4.38, 37.77], [-2.74, 5.27, 37.77], [-3.3, 7.51, 36.37], [-0.73, 6.61, 36.41], [-2.75, 5.3, 35.03], [-0.19, 4.35, 35.03], [-0.75, 6.63, 33.7], [-3.27, 7.5, 33.51], [0.15, 5.25, 31.61], [-2.67, 5.18, 32.33], [-4.38, 11.96, 44.64], [-4.75, 3.93, 44.61], [-3.83, 9.72, 43.34], [-6.4, 10.63, 43.34], [1.81, 5.72, 41.91], [-4.39, 11.96, 41.98], [-6.39, 10.62, 40.55], [-3.84, 9.73, 40.55], [-4.39, 11.96, 39.17], [1.82, 5.72, 39.17], [-3.84, 9.73, 37.77], [-6.39, 10.62, 37.77], [1.84, 5.72, 36.5], [-4.37, 11.99, 36.33], [-6.4, 10.6, 35.06], [-3.83, 9.73, 34.97], [-4.37, 11.96, 33.57], [1.79, 5.62, 33.81], [-3.76, 9.71, 32.08], [-6.52, 10.45, 31.77], [-5.84, 8.39, 44.64], [-3.29, 7.5, 44.61], [-5.29, 6.15, 43.34], [-7.86, 7.07, 43.34], [0.35, 2.15, 41.91], [-5.85, 8.39, 41.98], [-7.85, 7.05, 40.55], [-5.3, 6.17, 40.55], [-5.84, 8.39, 39.17], [0.36, 2.15, 39.17], [-5.3, 6.16, 37.77], [-7.85, 7.05, 37.77], [0.35, 2.14, 36.38], [-5.85, 8.37, 36.37], [-7.84, 7.12, 34.92], [-5.3, 6.19, 34.94], [-5.78, 8.46, 33.56], [0.4, 2.28, 33.47], [-5.21, 6.07, 32.08], [-7.74, 7.2, 32.04]], "relaxed_positions_A": [[-0.11, 0.2, 6.58], [-5.95, 8.42, 6.56], [-7.28, 9.61, 7.87], [-4.4, 10.61, 8.06], [1.49, 4.75, 7.77], [-5.9, 12.97, 9.21], [-0.03, 7.07, 9.32], [-7.28, 10.68, 10.8], [-4.42, 9.38, 10.9], [-5.85, 8.29, 12.22], [-2.94, 7.14, 12.24], [-0.01, 5.98, 12.26], [1.4, 4.88, 13.57], [-1.45, 3.6, 13.66], [-5.83, 7.17, 15.16], [-0.06, 1.31, 15.24], [-4.39, 9.55, 16.56], [1.44, 3.57, 16.58], [-1.47, 4.72, 16.6], [-0.06, 5.83, 17.91], [-5.83, 14.24, 17.99], [-4.37, 10.67, 19.5], [-7.35, 9.39, 19.58], [-0.01, 1.15, 20.9], [-5.86, 7.14, 20.91], [-5.85, 13.12, 20.93], [-1.51, 4.88, 22.25], [1.47, 3.6, 22.33], [0.01, 0.03, 23.84], [-5.89, 8.44, 23.92], [-7.31, 9.55, 25.23], [-4.4, 10.7, 25.25], [1.45, 4.72, 25.27], [-5.84, 12.9, 26.64], [-0.06, 7.08, 26.61], [-7.33, 10.64, 28.23], [-4.36, 9.39, 28.28], [-5.15, 9.28, 30.44], [-3.15, 7.07, 29.96], [-0.49, 5.86, 29.33], [-6.29, 12.62, 31.66], [-1.34, 3.08, 30.65], [-3.03, 7.34, 6.58], [-0.11, 8.42, 6.56], [-1.44, 9.61, 7.87], [-1.49, 3.48, 8.06], [-4.35, 4.75, 7.77], [-2.98, 5.84, 9.21], [-5.87, 7.07, 9.32], [-1.44, 10.68, 10.8], [-1.51, 2.25, 10.9], [-0.01, 8.29, 12.22], [2.9, 7.14, 12.24], [-5.85, 5.98, 12.26], [-4.43, 4.88, 13.57], [-4.37, 10.74, 13.66], [0.01, 7.17, 15.16], [-2.97, 8.44, 15.24], [-1.47, 2.42, 16.56], [-1.48, 10.7, 16.58], [-4.39, 11.85, 16.6], [-5.89, 5.83, 17.91], [-2.91, 7.1, 17.99], [-1.45, 3.54, 19.5], [-1.51, 9.39, 19.58], [-2.93, 8.29, 20.9], [-0.02, 7.14, 20.91], [-2.93, 5.98, 20.93], [-4.43, 12.01, 22.25], [-4.37, 3.6, 22.33], [-2.91, 7.17, 23.84], [-0.06, 8.44, 23.92], [-1.47, 9.55, 25.23], [-1.48, 3.57, 25.25], [-4.39, 4.72, 25.27], [-3.1, 5.82, 26.7], [-5.84, 7.17, 26.7], [-1.16, 10.42, 28.17], [-1.35, 2.32, 27.85], [-0.19, 7.51, 30.8], [2.36, 7.15, 29.23], [-6.25, 7.42, 30.45], [-4.51, 3.97, 31.43], [-4.08, 11.88, 29.79], [-2.2, 3.05, 44.67], [0.35, 2.15, 44.64], [1.26, 7.94, 43.36], [-1.3, 8.86, 43.36], [-4.76, 3.94, 41.93], [-2.21, 3.05, 42.0], [-1.29, 8.84, 40.57], [1.25, 7.96, 40.57], [-2.21, 3.05, 39.19], [-4.76, 3.94, 39.19], [1.26, 7.95, 37.8], [-1.3, 8.85, 37.8], [-4.78, 3.95, 36.45], [-2.24, 3.04, 36.45], [-1.31, 8.84, 35.04], [1.24, 7.89, 35.07], [-2.19, 3.01, 33.8], [-4.76, 3.93, 33.7], [1.35, 7.83, 32.39], [-1.27, 8.92, 32.1], [-0.74, 6.61, 44.67], [1.81, 5.72, 44.64], [-0.19, 4.37, 43.36], [-2.76, 5.29, 43.36], [-3.31, 7.51, 41.93], [-0.75, 6.61, 42.0], [-2.75, 5.27, 40.57], [-0.21, 4.39, 40.57], [-0.75, 6.62, 39.19], [-3.3, 7.51, 39.19], [-0.2, 4.39, 37.8], [-2.75, 5.28, 37.8], [-3.31, 7.52, 36.35], [-0.75, 6.61, 36.44], [-2.75, 5.29, 35.05], [-0.18, 4.38, 35.1], [-0.79, 6.62, 33.69], [-3.28, 7.49, 33.46], [0.2, 5.32, 31.54], [-2.72, 5.16, 32.3], [-4.39, 11.97, 44.67], [-4.76, 3.94, 44.64], [-3.84, 9.72, 43.36], [-6.41, 10.64, 43.36], [1.8, 5.73, 41.93], [-4.4, 11.97, 42.0], [-6.4, 10.62, 40.57], [-3.85, 9.74, 40.57], [-4.4, 11.97, 39.19], [1.8, 5.72, 39.19], [-3.85, 9.74, 37.8], [-6.4, 10.63, 37.8], [1.85, 5.73, 36.49], [-4.37, 11.99, 36.39], [-6.4, 10.6, 35.06], [-3.84, 9.74, 34.99], [-4.38, 11.98, 33.62], [1.75, 5.6, 33.78], [-3.71, 9.79, 32.09], [-6.53, 10.44, 31.8], [-5.85, 8.4, 44.67], [-3.3, 7.5, 44.64], [-5.3, 6.16, 43.36], [-7.87, 7.07, 43.36], [0.34, 2.16, 41.93], [-5.86, 8.4, 42.0], [-7.86, 7.06, 40.57], [-5.31, 6.17, 40.57], [-5.86, 8.4, 39.19], [0.35, 2.16, 39.19], [-5.31, 6.17, 37.8], [-7.86, 7.06, 37.8], [0.33, 2.13, 36.38], [-5.86, 8.39, 36.4], [-7.84, 7.13, 34.94], [-5.3, 6.2, 35.0], [-5.77, 8.45, 33.6], [0.38, 2.32, 33.51], [-5.26, 6.07, 32.1], [-7.79, 7.19, 32.06]], "largest_force_eV_per_A": 0.042}, "notes_on_the_results": {"warnings": ["The joined cell has rearranged, moving an atom of P in Sr₃P₄ by 1.7 Å and an atom of Rh in ScRh₃ by 1.2 Å, and another search could end elsewhere.", "The crystals have begun to react or mix, and the values include that. These atoms have lost at least half of their shortest bonds to their own crystal, and are bonded to the other: 5 P of Sr₃P₄ (from P to Rh)."]}, "run_times": ["structure search with the learned potential PET-MAD and D3 (164 atoms): 265 s on 16 vCPUs (Intel Xeon).", "r²SCAN+rVV10 potentials and edges of a bulk crystal in our DFT code (14 atoms): 8 s on 16 vCPUs (AMD EPYC).", "HSE06 band edges of a bulk crystal in our DFT code (14 atoms): 17 s on 16 vCPUs (AMD EPYC).", "r²SCAN+rVV10 relaxation of a slab in our DFT code, 5 runs (80 to 164 atoms): 48 to 546 s each on 16 vCPUs (AMD EPYC, Intel Xeon).", "r²SCAN+rVV10 single point of a slab in our DFT code, 2 runs (164 atoms): 324 to 388 s each on 60 vCPUs (Intel Xeon).", "r²SCAN+rVV10 single point of a slab in our DFT code, 3 runs (80 to 84 atoms): 62 to 104 s each on 16 vCPUs (AMD EPYC)."]}